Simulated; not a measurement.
{"property": "local vibrational modes of a defect", "host": "monoclinic HfO₂", "formula": "HfO2", "defect": "Al on a site of Hf paired with S on a site of O", "symbol": "Al_Hf–S_O", "charge": "+3", "space_group_of_the_host": "P2_1/c", "series": ["Local modes of S on a site of O paired with another defect, in monoclinic HfO₂", "Local modes of Al_Hf–S_O in monoclinic HfO₂, by charge", "Local modes of Al_Hf–S_O(+3) across hosts"], "method": "Every value is calculated by DFT, and not measured, in the plane-wave PAW program VASP 6.6.1, and is in the meta-GGA r²SCAN unless it's under another method's name. The cell has 96 sites, on the lattice of r²SCAN in our DFT code, with one mean-value k-point, a cutoff of 500 eV and the PAW files Al, Hf_sv_GW, O_GW_new and S_GW. Its charge has a uniform background, and its forces no correction for that. Each run began with a rough one in PBEsol, from neutral atoms, whose mismatch in charge can set off a BRMIX warning there. The form and spin that it starts from were the lowest at this charge in HSE06, in a search of many sites, shapes and spins in our DFT code, on an earlier build, in which this charge is stable for some Fermi levels. That leaves out states whose carrier spreads into the host's bands. Such a search misses a lower form in about 4% of cases. r²SCAN relaxed that start, and moved the light atom (S#1) by ±0.02 Å along three axes. The other force constants began as the perfect supercell's in r²SCAN, with guessed springs for new bonds. Those that a local mode needs were then calculated, by further moves along it, until at least 95% of it lay along calculated moves. That analysis is by our own code. To compare methods, the screened hybrid HSE06 and the GGAs PBEsol and RPBE were each set to relax the defect in that cell, and to move it there along the highest of those modes, up to three (only the highest of a degenerate set), allowing for a small change in their shape. All keep that one lattice. Each method's own would change its values. There is no dispersion term, spin–orbit coupling, temperature or zero-point expansion of the lattice.", "lab_check": "For modes of heavier atoms, r²SCAN passed a check against 45 measured lines in semiconductors, with none in an oxide. It found no mode for one. Its harmonic values of the rest were 2.0% off on average and 9% at worst, and its changes between defects in one host were 8% off, with the right sign in 269 of the 270 that were over 3%. HSE06 was about 2% off, and PBEsol and RPBE 3 to 4% too low. Over both H and heavier atoms, 45 isotope shifts were 4.6% off. Most of the measured lines were read in abstracts, reviews and tables, and no mode in a gap of the host's bands was among them.", "known_error": "In 95 defects in oxides, nitrides and other crystals with wide gaps, a cell of about twice this size changed local modes by 0.5% on average and 2.6% at most, but for one that relaxed otherwise. A 2×2×2 k-mesh changed those of about 120 defects by 0.2% on average and 3% at most. Harder PAW files at 950 eV changed 115 defects' modes by 0.5% on average and 7% at most. Moving every atom changed three defects' by at most 0.2%. A mode near a band's edge can count as local in one cell and not in another, and one can be missed if it's weakly localised, above all in a gap, or if it lies mostly on a displaced neighbour. Under 1,000 cm⁻¹ HSE06's values, which come from its forces, are now and then rough. ", "definitions": "A local mode here lies outside the perfect crystal's phonon bands (over 1% above their top, or in a gap and 2.5% clear of them), and has at least 30% of its kinetic energy on the light atoms and their neighbours. The defect's other atoms may have modes of their own, which are given apart, and only where they were calculated and lie over 2% above the bands. The point group is that of the atoms within about 3 Å of the defect, to 0.05 Å. Modes that it makes degenerate are given as one, at their mean, since the cell's shape and its k-points can split them, and can lower the point group too. Wavenumbers are harmonic unless they're called anharmonic, and are for each element's commonest isotope. Whether a mode shows in infrared absorption or Raman scattering isn't calculated. A light atom's force constants and own wavenumbers are with every other atom held, along its three principal axes, and aren't lines of a spectrum. Its quartiles are those of the wavenumbers among which its kinetic energy along that axis is shared once all atoms move. Inside the host's bands these are rough, since they rest mostly on the perfect crystal's force constants, and are no sharp lines. A small v is a vacancy.", "structure_in_r²SCAN": {"shape": "One Al lies between the sites, with 5 O at 1.84 to 1.99 Å, 1 S at 2.29 Å and 2 Hf at 2.76 to 2.83 Å. One S lies between the sites, with 2 O at 1.56 to 1.60 Å, 1 Al at 2.29 Å and 2 Hf at 2.68 to 3.31 Å. A 3-fold site of O is empty, 3.13 Å from the Al and 1.44 Å from the S. A 7-fold site of Hf is empty, 1.27 Å from the Al and 1.03 Å from the S. The two empty sites are 2.05 Å apart. Those two atoms are 2.29 Å apart.", "point_group": "C1", "atoms_Å": {"S#1": "0.000 0.000 0.000", "O#2": "0.328 1.233 -0.905", "O#3": "-0.087 0.577 1.494", "Al#4": "-2.228 -0.349 -0.427", "Hf#5": "1.644 -0.565 2.045", "Hf#6": "2.048 2.514 -0.685"}, "largest_force_left_eV/Å": 0.005}, "electrons_in_r²SCAN": {"net_spin_μB": 0, "least_gap_within_one_spin_at_the_k_point_eV": 4.53, "energies_of_other_net_spins_above_it_unrelaxed_eV": {"2 μB": 4.14}}, "top_of_the_host's_phonon_bands_in_r²SCAN": "820 cm⁻¹, from the force constants of a perfect cell of 144 sites. Those lack the long-range field of the longest longitudinal optical waves, which may lie higher, or in a gap. Without that field a gap among the optical bands can also close, and a mode in it then isn't listed.", "local_modes": [{"r²SCAN_wavenumber_cm⁻¹": 939, "degeneracy": 1, "lies": "14% above the host's phonon bands", "motion": "It mainly stretches O#2–S#1.", "shares_of_its_kinetic_energy": {"O#2": 0.67, "S#1": 0.27}, "moves_for_a_longest_of_1": {"S#1": "-0.11 -0.37 0.23", "O#2": "0.29 0.79 -0.54", "O#3": "-0.02 0.06 0.08", "Al#4": "0.04 -0.02 0.03"}, "changes_of_bonds_with_those_moves": {"S#1–O#2": 1.45, "S#1–Al#4": -0.16, "S#1–Hf#5": -0.19, "S#1–Hf#6": 0.4}, "isotopes_in_r²SCAN": [{"change": "³⁴S in place of ³²S at S#1", "wavenumber_cm⁻¹": 931, "shift_cm⁻¹": -7.5}, {"change": "¹⁸O in place of ¹⁶O at O#2", "wavenumber_cm⁻¹": 903, "shift_cm⁻¹": -35.5}], "by_method_cm⁻¹": {"r²SCAN": 939, "HSE06": 973, "PBEsol": 914, "RPBE": 914}, "methods'_range_as_%_of_their_mean": 6.3}, {"r²SCAN_wavenumber_cm⁻¹": 852, "degeneracy": 1, "lies": "4% above the host's phonon bands, but so near them that the longest longitudinal optical waves, which the cell lacks, may reach it", "motion": "It mainly stretches O#3–S#1.", "shares_of_its_kinetic_energy": {"O#3": 0.62, "S#1": 0.26}, "moves_for_a_longest_of_1": {"S#1": "0.00 -0.17 -0.43", "O#2": "0.01 0.02 0.05", "O#3": "-0.17 0.48 0.86", "Al#4": "0.05 -0.04 -0.06"}, "changes_of_bonds_with_those_moves": {"S#1–O#2": -0.12, "S#1–O#3": 1.44, "S#1–Al#4": -0.13, "S#1–Hf#5": 0.29}, "isotopes_in_r²SCAN": [{"change": "³⁴S in place of ³²S at S#1", "wavenumber_cm⁻¹": 846, "shift_cm⁻¹": -6.5}, {"change": "¹⁸O in place of ¹⁶O at O#3", "no_value": "It then mixes with other modes, or no longer counts as local."}], "by_method_cm⁻¹": {"r²SCAN": 852, "HSE06": 893, "PBEsol": 833, "RPBE": 826}, "methods'_range_as_%_of_their_mean": 7.9}], "light_atoms_in_r²SCAN": [{"atom": "S#1", "neighbours_Å": {"O#2": 1.565, "O#3": 1.604, "Al#4": 2.295, "Hf#5": 2.683, "Hf#6": 3.314}, "principal_axes": [{"axis": "-0.18 -0.67 0.72", "force_constant_eV/Å²": 39.5, "own_wavenumber_cm⁻¹": 580, "quartiles_cm⁻¹": [250, 390, 940]}, {"axis": "0.29 0.66 0.69", "force_constant_eV/Å²": 30.9, "own_wavenumber_cm⁻¹": 512, "quartiles_cm⁻¹": [230, 350, 720]}, {"axis": "0.94 -0.34 -0.08", "force_constant_eV/Å²": 18.9, "own_wavenumber_cm⁻¹": 401, "quartiles_cm⁻¹": [260, 400, 470]}]}], "bonds_by_method_Å": {"mean from S#1 to O#2 and O#3": {"r²SCAN": 1.584, "HSE06": 1.573, "PBEsol": 1.591, "RPBE": 1.598}}, "host_crystal": {"primitive_cell_Å": ["5.1136 0.0000 -0.0068", "0.0000 5.1816 0.0000", "-0.8647 0.0000 5.2237"], "supercell_matrices": {"96 sites": [[0, 0, -2], [2, 0, 1], [-1, -2, 0]]}}, "run_times": ["r²SCAN relaxation, force constants and local modes, in VASP, in the small cell (96 atoms): 5,025 s on 16 vCPUs (AMD EPYC).", "HSE06 relaxation and displacements, in VASP, in the small cell (96 atoms): 5,044 s on 32 vCPUs (AMD EPYC).", "PBEsol relaxation and displacements, in VASP, in the small cell (96 atoms): 886 s on 16 vCPUs (Intel Xeon).", "RPBE relaxation and displacements, in VASP, in the small cell (96 atoms): 1,088 s on 16 vCPUs (AMD EPYC).", "r²SCAN single point at another spin, in VASP, in the small cell (96 atoms): 216 s on 32 vCPUs (AMD EPYC)."]}